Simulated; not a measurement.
{"formula": "ScMoC2", "space_group": "P6_3/mmc", "property": "Bader charges", "method": {"name": "r²SCAN, with Bader's analysis of the density", "program": "our DFT code", "known_error": "In our tests on over 100 crystals, our DFT code's and VASP's mean charges of an element differed by 0.01 e in the median, and by about 0.3 e at most, in perchlorates, where our DFT code's match a calculation with all the electrons."}, "notes": ["A Bader charge is not an oxidation state: in a salt it's usually smaller, and in an alloy it also counts how the atoms share the space.", "Our own script averages the atoms' charges, and gives any maximum of the density on a bond between two like atoms of a non-metal or metalloid to those atoms.", "Electrons between the atoms, as in an electride, count as an atom's unless the density has a maximum there."], "structure": {"cell": {"a": 3.125, "c": 10.479}, "sites": [["Sc", "2a", 0, 0, 0], ["Mo", "2c", "1/3", "2/3", 0.25], ["C", "4f", "1/3", "2/3", 0.6348]], "relaxed_in": "r²SCAN", "starting_structure": "a guess, made by putting other elements into another crystal's structure, and relaxing or resizing it with learned potentials"}, "values": {"mean_charges_e": {"Sc": 1.7, "Mo": 1.47, "C": -1.59}, "mean_basin_volumes_Å3": {"Sc": 8.8, "Mo": 11.6, "C": 11.9}}, "ground_state": {"method": "r²SCAN", "program": "our DFT code", "energy_above_hull_meV_per_atom": 6, "magnetic_order": "none"}, "run_times": {"this_property": ["Our DFT code, r²SCAN single point with Bader charges (8 atoms, 1,280 k-points): 13 s on 4 vCPUs (AMD EPYC)."]}}